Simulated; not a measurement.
{"formula": "Fr2TlInF6", "space_group": "Fm-3m", "property": "pair of antisites", "of": {"defect": "two of Fr, In and Tl on each other's sites", "charge": 0}, "method": {"name": "r²SCAN supercell, relaxed in a fixed cell", "program": "dft", "known_error": "It wasn't checked against measurement; in our tests larger cells changed it by up to 0.52 eV, and may change it by more where the two atoms aren't neighbours or leave their sites."}, "notes": ["Only the neutral defect was calculated, though in a crystal with a gap a charged one may cost less.", "The values leave out spin–orbit coupling.", "The remaining notes are on the crystal's structure and ground state.", "Nearly all the compounds of Fr from which the hull is built are copies of like elements' compounds, so a missing competing phase is likelier than usual.", "Without spin–orbit coupling, the gap in r²SCAN of a halide of Tl or Pb is typically about 10% too narrow.", "With spin–orbit coupling a gap in r²SCAN is usually too narrow, so it needn't be nearer the real one than the gap without."], "structure": {"cell": {"a": 9.521}, "sites": [["Fr", "8c", 0.25, 0.25, 0.25], ["Tl", "4a", 0, 0, 0], ["In", "4b", 0.5, 0.5, 0.5], ["F", "24e", 0.2811, 0, 0]], "relaxed_in": "r²SCAN", "starting_structure": "a guess, made by putting other elements into another crystal's structure, with its cell estimated from like compounds, by learned potentials and a fit to DFT's volumes"}, "values": {"energy_to_exchange_two_nearby_atoms_eV": null}, "ground_state": {"method": "r²SCAN", "program": "dft", "energy_above_hull_meV_per_atom": 0, "magnetic_order": "none"}, "notes_on_the_results": {"notes": ["Its energy isn't settled. Of the 25 atoms over 5.2 Å away, it moves 2 by more than the 0.5 Å that is allowed. The largest such move is F's 2.10 Å, so the supercell may be too small for it, or the crystal unstable. In a supercell of 60 atoms that repeats every 11.7 Å, the calculation gave 0.69 eV for the exchange of Fr–Tl (4.12 Å). A lone swap's energy in this crystal may be very different, so nothing here counts as a value. A learned potential (PET-OMat) didn't learn Fr, so DFT started from the undistorted crystal. Other minima weren't looked for, and one may be lower."]}, "run_times": {"this_property": ["Choice of a supercell: 3 s on 16 vCPUs (AMD EPYC).", "r²SCAN relaxation in a fixed cell, 4 runs (60 atoms, 5 k-points): from 3.8 min (7 steps) to 20 min (45 steps) on 16 vCPUs (Intel Xeon), summing to 50 min.", "r²SCAN single point, 8 runs (60 atoms): from 1.8 min to 3.3 min (both of those: 5 k-points, spin-polarised) on 16 vCPUs (Intel Xeon), summing to 19 min.", "r²SCAN single point, 2 runs (10 atoms): 8 s (30 k-points) and 14 s (108 k-points) on 4 vCPUs (Intel Xeon).", "Together these used 18 vCPU-hours.", "Its runs, timed or not, include those on the perfect crystal."]}}